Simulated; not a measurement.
{"series": "Pairs of a vacancy of Ga with a defect on a site of In in In0.5Ga0.5As ordered in (001) planes, at the charge -2", "what_changes": "the partner", "about": "These values are gathered from the members' own records, and the series may have further members that aren't given here. A pair of members is compared in the methods that have both. The methods disagree on it if two put it in opposite orders, each by more than any stated margin, and it's otherwise too close to tell if one is within that margin. Signs are counted likewise. A percentage is null where the mean size is within the margin. Agreement between methods doesn't show that they're right.", "quantities": [{"quantity": "the relaxation volume with the Fermi level tied to the valence band's edge, in Å³", "methods_and_checks": ["Plane-wave PAW DFT, from supercells' stresses, with each method on its own lattice. Against measurements, and as a share of their mean size, HSE06 missed the volumes of 12 dopants in Si, Ge, GaAs and diamond by 20% on average, the pressure shifts of 16 levels in Si, Ge, GaAs and InP by 19%, and the traceless dipoles of 6 defects in Si and diamond by 26%, with every clear sign right. Most of those levels' shifts are largely the band's own. No other host was checked, and so no oxide or nitride."], "members": [{"member": "Si on a site of In", "HSE06": -29.4, "DD-r²SCAN": -28.2, "r²SCAN": -29.1, "HSEsol": -30.8}, {"member": "Sn on a site of In", "HSE06": -14.7, "DD-r²SCAN": -13.6, "r²SCAN": -14.3, "HSEsol": -17.0}], "agreement": {"margin": 0.7, "all methods": {"on_each_member's_sign": {"agree": 2, "disagree": 0}, "on_each_pair's_order": {"agree": 1, "disagree": 0}}, "DD-r²SCAN against HSE06": {"on_each_member's_sign": {"agree": 2, "disagree": 0}, "on_each_pair's_order": {"agree": 1, "disagree": 0}, "mean_difference": 1.15, "mean_absolute_difference_as_percent_of_the_mean_size": 5.2, "mean_absolute_difference_in_changes_between_members_as_percent_of_their_mean_size": 0.7}, "r²SCAN against HSE06": {"on_each_member's_sign": {"agree": 2, "disagree": 0}, "on_each_pair's_order": {"agree": 1, "disagree": 0}, "mean_difference": 0.35, "mean_absolute_difference_as_percent_of_the_mean_size": 1.6, "mean_absolute_difference_in_changes_between_members_as_percent_of_their_mean_size": 0.7}, "HSEsol against HSE06": {"on_each_member's_sign": {"agree": 2, "disagree": 0}, "on_each_pair's_order": {"agree": 1, "disagree": 0}, "mean_difference": -1.85, "mean_absolute_difference_as_percent_of_the_mean_size": 8.4, "mean_absolute_difference_in_changes_between_members_as_percent_of_their_mean_size": 6.1}}}]}